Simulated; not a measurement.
{"formula": "K2RaNb2O7", "space_group": "I4/mmm", "property": "orbital make-up of the electronic states", "method": {"name": "r²SCAN, with Löwdin's projections of the states", "program": "our DFT code", "known_error": "In our tests on 61 crystals, our DFT code and VASP agreed within 0.05 eV on a centre and 1 point on a share nine times in ten, but another choice of orbitals often changes a share by 10 to 60% of itself, and typically moves a centre by 0.1 eV, or by 0.3 for an early metal's d and 0.7 for a metal's p."}, "notes": ["Our DFT code projects the states on free atoms' orbitals, made orthogonal by Löwdin's method, and our own script averages over energy, so counts and shares are approximate.", "A shell's centre is the mean energy of the middle 80% of its filled states, over all its element's atoms, and its marks are the means around their 10% and 90% points. Its count includes its share of the bonds, so a formally empty shell has one too.", "What a shell has below the lowest energy that is counted, as in the 2s bands of N, O and F, is left out, so its count can be short.", "Energies are from the valence-band top, and states are counted down to −12 eV, or −17 for K 3p. A shell may have gaps between its marks, so its centre is a mean and needn't be a level. Weight in a distant band can pull a mark far out, and the centre too.", "The shares of the highest filled and the lowest empty state are means over any states that are degenerate with them. Those within 0.3 eV can differ, since a flatter band nearby can outweigh that state.", "The rest of the states lies in shells that aren't named, such as most elements' outer s, or in no orbital, as between the atoms. Most metals' empty p shells aren't projected on, so their neighbours' counts and shares take in part of that weight.", "The empty d shell of Ra is projected on for the shares, and not for the counts.", "The d shell of Ra is wide enough to take in part of the neighbours' states, so its weight in the filled states can be too high.", "The values leave out spin–orbit coupling.", "The remaining notes are on the crystal's structure and ground state.", "Nearly all the compounds of Ra from which the hull is built are copies of like elements' compounds, so a missing competing phase is likelier than usual.", "The gap in r²SCAN is typically 20 to 30% too narrow, by our tests.", "With spin–orbit coupling a gap in r²SCAN is usually too narrow, so it needn't be nearer the real one than the gap without."], "values": {"filled_shells": {"K 3p": {"electrons_per_atom": 6.0, "centre_eV": -12.09, "lower_mark_eV": -12.2, "upper_mark_eV": -12.0}, "Nb 4d": {"electrons_per_atom": 2.6, "centre_eV": -3.57, "lower_mark_eV": -5.2, "upper_mark_eV": -2.3}, "O 2p": {"electrons_per_atom": 5.0, "centre_eV": -2.18, "lower_mark_eV": -4.3, "upper_mark_eV": -0.6}}, "shares_within_0.3_eV_of_the_valence_band_top_percent": {"O 2p": 93, "Nb 4d": 1, "Ra 6d": 1, "the rest": 5}, "shares_within_0.3_eV_of_the_conduction_band_bottom_percent": {"Nb 4d": 95, "O 2p": 4, "Ra 6d": 1, "the rest": 1}, "shares_of_the_highest_filled_state_percent": {"O 2p": 93, "Nb 4d": 1, "the rest": 6}, "shares_of_the_lowest_empty_state_percent": {"Nb 4d": 98, "Ra 6d": 2}}, "structure": {"cell": {"a": 4.046, "c": 22.003}, "sites": [["K", "4e", 0, 0, 0.192], ["Ra", "2a", 0, 0, 0], ["Nb", "4e", 0, 0, 0.399], ["O", "2b", 0, 0, 0.5], ["O", "4e", 0, 0, 0.316], ["O", "8g", 0, 0.5, 0.0945]], "relaxed_in": "r²SCAN", "starting_structure": "a guess, made by putting other elements into another crystal's structure, with its cell estimated from like compounds, by learned potentials and a fit to DFT's volumes"}, "ground_state": {"method": "r²SCAN", "program": "our DFT code", "energy_above_hull_meV_per_atom": 0, "magnetic_order": "none"}, "notes_on_the_results": {"notes": ["The highest energy at which K 3p holds most of the states is −11.95 eV, and the next band begins 2.70 eV above that."]}, "run_times": {"this_property": ["Our DFT code, r²SCAN single point with density of states, 2 runs (12 atoms, 7×7×7 k-mesh, 14×14×14 k-mesh for the density of states): 11 to 33 s each on 16 vCPUs.", "Of these, the runs added for the analysis of the shells (methods run: r²SCAN) used 2.9 vCPU-minutes.", "Of these, the runs added for the analysis of the band edges (methods run: r²SCAN) used 8.8 vCPU-minutes.", "A calculation may also rest on runs that weren't added for it."]}}